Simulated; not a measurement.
{"formula": "RbGd(NH2)4", "space_group": "C2/c", "property": "magnetic ordering temperature, exchange couplings and magnons", "method": {"name": "r²SCAN fit to collinear orders' energies, with a classical Monte Carlo", "program": "The DFT code and UppASD 6.0.2", "known_error": "Our tests had too few crystals with such spins to give its error."}, "notes": ["These values belong to the calculated collinear order, which may well not be the real one, and another order would have others.", "The couplings are from the energies of collinear orders, with the relaxed crystal held. 14 runs were made, in cells of up to 56 atoms. The k-meshes have 16 to 32 points.", "The model leaves out anisotropy, which can hold a collinear order against a small gain.", "The Curie–Weiss temperature is much rougher than an ordering temperature, and can have the wrong sign where couplings compete.", "A coupling's neighbours are the number of such pairs that an atom of its first site has, on average.", "With the same couplings, quantum spins S would have mean-field and Curie–Weiss temperatures (S + 1)/S times as large as these classical ones.", "The model leaves out the spins' dipolar energy, which matters where they order at a few kelvin.", "The remaining notes are on the crystal's structure and ground state.", "The gap in r²SCAN is typically 20 to 30% too narrow, by our tests.", "r²SCAN can choose the wrong magnetic order, or give one to a crystal that really has none."], "caution": "Some of these results are doubtful; see the notes after them.", "values": {"neel_temperature_K": null, "mean_field_temperature_K": 5.1, "curie_weiss_temperature_K": -5.0, "model_keeps_the_order": false, "magnon_bandwidth_meV": null, "mean_spins_with_what_they_induce_μB": {"Gd": 7.0}, "chief_couplings": [{"pair": "Gd–Gd", "distance_Å": 3.75, "neighbours": 2, "spins": "opposed", "J_meV": -0.65}, {"pair": "Gd–Gd", "distance_Å": 5.91, "neighbours": 2, "spins": "parallel", "J_meV": 0.01}, {"pair": "Gd–Gd", "distance_Å": 7.32, "neighbours": 2, "spins": "parallel", "J_meV": 0.0}]}, "structure": {"cell": {"a": 7.322, "b": 17.286, "c": 5.907, "beta": 116.94}, "sites": [["Rb", "4e", 0, 0.1925, 0.25], ["Gd", "4e", 0, 0.433, 0.25], ["N", "8f", 0.207, 0.4565, 0.6999], ["N", "8f", 0.2086, 0.3377, 0.1868], ["H", "8f", 0.1494, 0.0206, 0.2286], ["H", "8f", 0.1485, 0.1462, 0.7841], ["H", "8f", 0.1532, 0.3086, 0.0183], ["H", "8f", 0.2087, 0.4214, 0.8399]], "relaxed_in": "r²SCAN", "starting_structure": "a guess, made by putting other elements into another crystal's structure, and relaxing or resizing it with learned potentials"}, "ground_state": {"method": "r²SCAN", "program": "dft", "energy_above_hull_meV_per_atom": 0, "magnetic_order": "antiferromagnetic"}, "notes_on_the_results": {"notes": ["They are fitted to E = −Σ J e·e over pairs of unit vectors, so a positive J favours parallel spins. There are 6 couplings, out to 7.3 Å, which take in those of longer bonds. Of the couplings, 3 are too small to tell from none, and taken as none. The fit misses the energies by 0.00 meV per spin, where those energies span 1.3 meV per spin.", "All of one atom's couplings add up to: Gd +1.30 meV. In such a sum each counts as positive where it favours this order. In the model, parallel spins lie 1.3 meV per spin above this order, with the structure held.", "Cooled in UppASD, the model ends in a spiral or canted state, under 0.01 meV per spin below this order. That gain is 0.7% of the cooled state's energy. In that state the Gd–Gd pairs at 7.32 Å that are parallel in this order have a mean cosine of −1.00.", "In a classical Monte Carlo (UppASD) the cooled state orders at 0.36 K, against 5.1 K in mean field. Since that state isn't the collinear order that was calculated, only the mean-field figure, which is nearly the same for both, is given as a value. Its couplings of over a twentieth of the strongest join the spins only into chains. The Monte Carlo's figure then rests on what little holds the order together, and on the shape of the sample that was simulated, so it isn't given as a value. Whether and where the real crystal orders would also depend on quantum fluctuations and on the anisotropy, which is left out."]}, "run_times": {"this_property": ["r²SCAN single point, 14 runs (spin-polarised): from 15 s (56 atoms, 16 k-points) to 41 s (56 atoms, 24 k-points) on 16 vCPUs (Intel Xeon), summing to 5.7 min.", "UppASD, classical Heisenberg Monte Carlo temperature scan with the model's ground state (2 spins and 6 couplings per cell, supercells of some thousands of spins): 33 s on 16 vCPUs (AMD EPYC).", "Together these used 99 vCPU-minutes."]}}